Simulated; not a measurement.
{"series": "Wet etching by water, helped by acetic acid, with 3 further water molecules: Si–NH₂, with NH₂ or NHSiH₃ on the centre", "what_changes": "the number of NHSiH₃ groups on the centre", "about": "These values are gathered from the members' own records, and the series may have further members that aren't given here. A pair of members is compared in the methods that have both. The methods disagree on it if two put it in opposite orders, each by more than any stated margin, and it's otherwise too close to tell if one is within that margin. Signs are counted likewise. A percentage is null where the mean size is within the margin. Agreement between methods doesn't show that they're right.", "quantities": [{"quantity": "the free-energy barrier at 25 °C, in kJ/mol, as the largest rise from the separate reactants, their complex or an intermediate", "methods_and_checks": ["Each cluster is a free molecule, whose name gives the bond that breaks after a dash, or as atoms 1 and 2 of its SMILES, and one step's rate isn't a film's etch rate. The functionals' values are def2-TZVPD single points by PySCF 2.15.1, in SMD water unless another continuum is named, on B3LYP-D4's structures, which a learned potential proposed, and with B3LYP-D4's vibrations. Any CCSD(T) is Psi4 1.11's DLPNO, with MP2's correction to the basis limit and ωB97M-V's solvation. The separate reactants are the cluster alone, and the etchant with its waters, each at 1 mol/L but for water, which is pure. Every method's barrier is along the path whose top is the lowest found by ωB97M-V, though it may start from a minimum beside that path, and every method's highest free energy is on that same path, which needn't be the lowest by the other methods. These calculations missed their check against measurements. ωB97M-V's barriers are 13 kJ/mol (17%) off on average for molecules in water, and order 49 of 53 clearly different pairs rightly, but its differences are about as far off as the measured ones are large. Against films' etch rates it's 27 kJ/mol (30%) off for Si, Ge and their compounds, and 44 (54%) too low for metals' oxides. It orders only 24 of 35 clear pairs of films rightly, and wrongly makes nitride faster than silica in dilute HF, and Ge slower than Si in H₂O₂.", "Water's own path also runs in such a bath, so a barrier above water's doesn't mean that this etchant slows the step."], "members": [{"member": "Si(NH₂)₃–NH₂", "note": "Associative.", "ωB97M-V": 37.3, "PBE0-D3(BJ)": 38.6, "r²SCAN-D4": 37.1, "LC-ωPBE-D3(BJ)": 43.9, "ωB97M-V in C-PCM": 38.7}, {"member": "Si(NHSiH₃)₃–NH₂", "note": "Associative.", "ωB97M-V": 41.5, "ωB97M-V in C-PCM": 51.8}]}, {"quantity": "the path's highest free energy above the separate reactants at 25 °C, in kJ/mol", "methods_and_checks": ["Each cluster is a free molecule, whose name gives the bond that breaks after a dash, or as atoms 1 and 2 of its SMILES, and one step's rate isn't a film's etch rate. The functionals' values are def2-TZVPD single points by PySCF 2.15.1, in SMD water unless another continuum is named, on B3LYP-D4's structures, which a learned potential proposed, and with B3LYP-D4's vibrations. Any CCSD(T) is Psi4 1.11's DLPNO, with MP2's correction to the basis limit and ωB97M-V's solvation. The separate reactants are the cluster alone, and the etchant with its waters, each at 1 mol/L but for water, which is pure. Every method's barrier is along the path whose top is the lowest found by ωB97M-V, though it may start from a minimum beside that path, and every method's highest free energy is on that same path, which needn't be the lowest by the other methods. These calculations missed their check against measurements. ωB97M-V's barriers are 13 kJ/mol (17%) off on average for molecules in water, and order 49 of 53 clearly different pairs rightly, but its differences are about as far off as the measured ones are large. Against films' etch rates it's 27 kJ/mol (30%) off for Si, Ge and their compounds, and 44 (54%) too low for metals' oxides. It orders only 24 of 35 clear pairs of films rightly, and wrongly makes nitride faster than silica in dilute HF, and Ge slower than Si in H₂O₂.", "Water's own path also runs in such a bath, so a barrier above water's doesn't mean that this etchant slows the step."], "members": [{"member": "Si(NH₂)₃–NH₂", "ωB97M-V": 25.3, "PBE0-D3(BJ)": 23.6, "r²SCAN-D4": 18.0, "LC-ωPBE-D3(BJ)": 25.4, "ωB97M-V in C-PCM": 38.7}, {"member": "Si(NHSiH₃)₃–NH₂", "ωB97M-V": 41.5, "ωB97M-V in C-PCM": 51.8}]}]}